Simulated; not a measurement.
{"material": "I4/mmm La₂O₂Te(103) on P-3m1 CaMg₂Sb₂(0001)", "family": "junctions of semiconductors and insulators", "design": {"substrate": "CaMg2Sb2", "film": "La2O2Te", "fit": 1}, "method": "One abrupt interface between two stoichiometric slabs in vacuum, at 0 K, with the film strained to the substrate. Indices are on the axes of each space group's standard setting. Each crystal was relaxed beforehand in r²SCAN+rVV10 in VASP. The learned potential PET-MAD ranked its faces and endings, and with D3 chose the arrangement, and but for magnetic metals and some other magnets set the film's thinning and inner displacements and each slab's far face, which DFT holds as they are. r²SCAN+rVV10 in our DFT code (PAW, 480 eV, dipole correction) relaxed up to 6 Å on each side of the interface, and the same atoms of each slab alone, for up to three pairs of endings. The values are those of the pair with the highest work of separation less the cost of its two cuts, which is the potential's less what the bare slabs gain in DFT. Band edges are those of the unstrained bulk crystals in HSE06, plus any spin–orbit shift from r²SCAN in VASP, lined up by the atoms' potentials in each slab's middle, and followed to the interface along any field there.", "check_against_measurements": {"summary": "The valence offsets were compared with published measurements on 103 pairs, whatever face was measured, and the conduction offsets on 40, many of them derived from measured gaps. They were 0.91 and 0.93 eV off (root mean square). Half of the valence offsets were within 0.38 eV, but 19 missed by over 1 eV, and the worst by 3.9 eV. Sorted afterwards, those with a face that is said to be made neutral by a partly filled plane, or with a warning of a field, did no better than predicting no change, and those with a gap of over 6 eV were about 1.2 eV off. The work and the dipole are unchecked. About a fifth of the library was added after this comparison: most of its magnets, ordered alloys and semimetals, every crystal of over 24 atoms, and those with Pr, Nd or a noble gas.", "properties": {"valence offset": {"bar": "missed, with a mean error in a change of 0.92 eV, against a bar of 0.35 and 1.76 for predicting no change", "least_change_taken_as_resolved": "0.95 eV"}, "conduction offset": {"bar": "missed, with a mean error in a change of 0.70 eV, against a bar of 0.35 and 1.42 for predicting no change", "least_change_taken_as_resolved": "0.95 eV"}}}, "known_limit": "Our DFT code often warns that a k-mesh, which is shifted off Γ, lacks the crystal's symmetry. For 107 bulk crystals with that warning, the HSE06 gaps were within 0.1 eV of VASP's. Its effect on the slabs is untested.", "warnings": ["Nothing tests how far the two crystals would react in time, or whether this interface could be grown. Other faces, endings or oxygen contents can give very different values."], "substrate": {"formula": "CaMg2Sb2", "space_group": "P-3m1", "lattice_lengths_A": [4.652, 4.652, 7.538], "face": "(0001)", "cells_in_the_ending": 1, "outer_planes_before_relaxing": "Mg, Sb at 0.9 Å, Ca at 2.8 Å", "on_the_relaxed_bare_face": "each element's outermost atom lies at a depth of 0.0 Å for Mg, 0.6 Å for Sb and 2.6 Å for Ca", "hse06_gap_eV": 1.17, "r2scan_rvv10_gap_without_spin_orbit_coupling_eV": 1.15, "spin_orbit_coupling_included": true, "bare_ionisation_energy_eV": 3.88, "bare_electron_affinity_eV": 2.71}, "film": {"formula": "La2O2Te", "space_group": "I4/mmm", "lattice_lengths_A": [4.113, 4.113, 13.07], "face": "(103)", "cells_in_the_ending": 1, "outer_planes_before_relaxing": "O, La₂Te at 0.7 Å, O at 1.5 Å, O at 3.0 Å", "on_the_relaxed_bare_face": "each element's outermost atom lies at a depth of 0.0 Å for O, 0.7 Å for Te and 0.7 Å for La", "note": "The lattice lengths are the unstrained crystal's, and the bare levels the strained film's.", "hse06_gap_eV": 2.62, "r2scan_rvv10_gap_without_spin_orbit_coupling_eV": 2.46, "spin_orbit_coupling_included": true, "bare_ionisation_energy_eV": 4.31, "bare_electron_affinity_eV": 1.7}, "fit": "3 cells of La₂O₂Te(103) on 6 of CaMg₂Sb₂(0001), with [31-1] along [11-20], in 112.4 Å² and 195 atoms; the film is strained by +2.6% and −1.2% in the plane and −0.5% along its normal", "values": {"valence_offset_eV": -1.11, "conduction_offset_eV": 0.33, "work_of_separation_J_per_m2": 0.95, "shortest_distance_across_A": 2.01, "interface_dipole_eV": -0.68, "alignment": "straddling (type I), with the lower conduction edge in CaMg₂Sb₂ and the higher valence edge in CaMg₂Sb₂"}, "standard_errors": {}, "definitions": {"valence_offset_eV": "The film's valence edge less the substrate's.", "conduction_offset_eV": "The film's conduction edge less the substrate's.", "work_of_separation_J_per_m2": "The energy to part the interface into two relaxed slabs, with the film still strained.", "shortest_distance_across_A": "The shortest distance between an atom of the substrate and one of the film.", "interface_dipole_eV": "How far joining raises the film's levels against the substrate's, from where a common vacuum level puts them."}, "search": ["the learned potential PET-MAD, with D3's dispersion, relaxed 32 placings, and has a work of separation of 0.97 J/m² for this one", "CaMg₂Sb₂ ends, before relaxing and in one cell of its face, in Mg, Sb at 0.9 Å, Ca at 2.8 Å", "La₂O₂Te ends, before relaxing and in one cell of its face, in O, La₂Te at 0.7 Å, O at 1.5 Å, O at 3.0 Å"], "other_endings": [], "bonding": "shortest distance across 2.01 Å (O–Mg, the film's atom first); contacts within 1.17 times their covalent radii and 0.7 Å of both atoms' shortest: O–Mg 2.7 per nm² at 2.01–2.03 Å, Te–Mg 2.7 per nm² at 2.82–3.01 Å, La–Mg 0.9 per nm² at 3.39 Å, La–Sb 7.1 per nm² at 3.60–4.04 Å", "structure": {"cell_A": [[-9.304, 0.0, 0.0], [2.326, -12.086, 0.0], [0.0, 0.0, 56.0]], "symbols": "Mg Sb Ca Sb Mg Mg Sb Ca Sb Mg Mg Sb Ca Sb Mg Mg Sb Ca Sb Mg Mg Sb Ca Sb Mg Mg Sb Ca Sb Mg Mg Sb Ca Sb Mg Mg Sb Ca Sb Mg Mg Sb Ca Sb Mg Mg Sb Ca Sb Mg Mg Sb Ca Sb Mg Mg Sb Ca Sb Mg Mg Sb Ca Sb Mg Mg Sb Ca Sb Mg Mg Sb Ca Sb Mg Mg Sb Ca Sb Mg Mg Sb Ca Sb Mg Mg Sb Ca Sb Mg O La Te La O O La Te La O O La Te La O O La Te La O O La Te La O O La Te La O O La Te La O O La Te La O O La Te La O O La Te La O O La Te La O O La Te La O O La Te La O O La Te La O O La Te La O O La Te La O O La Te La O O La Te La O O La Te La O O La Te La O O La Te La O", "substrate_atoms": 90, "positions_from_the_learned_potential_A": [[-2.33, -6.71, 7.3], [-4.65, -5.37, 7.89], [-4.65, -8.06, 9.85], [-2.33, -6.71, 11.68], [-4.65, -5.37, 12.6], [-2.33, -6.71, 14.58], [-4.65, -5.37, 15.51], [-4.65, -8.06, 17.36], [-2.33, -6.71, 19.21], [-4.65, -5.37, 20.14], [-2.33, -6.71, 22.12], [-4.65, -5.39, 23.04], [-4.75, -8.05, 25.02], [-2.22, -6.81, 26.74], [-4.42, -5.35, 27.6], [-4.65, -2.68, 7.3], [-6.98, -1.34, 7.89], [-6.97, -4.03, 9.85], [-4.65, -2.69, 11.68], [-6.98, -1.34, 12.6], [-4.65, -2.69, 14.58], [-6.98, -1.34, 15.51], [-6.98, -4.03, 17.36], [-4.65, -2.69, 19.21], [-6.98, -1.34, 20.14], [-4.65, -2.69, 22.12], [-7.0, -1.34, 23.04], [-6.86, -3.99, 24.99], [-4.31, -2.71, 26.62], [-6.43, -1.23, 27.52], [-6.98, -6.71, 7.3], [-0.0, -5.37, 7.89], [0.0, -8.06, 9.85], [-6.98, -6.71, 11.68], [-0.0, -5.37, 12.6], [-6.98, -6.71, 14.58], [-0.0, -5.37, 15.51], [-0.0, -8.06, 17.36], [-6.98, -6.71, 19.21], [-0.0, -5.37, 20.14], [-6.98, -6.71, 22.12], [0.04, -5.36, 23.04], [-0.07, -8.01, 24.78], [-6.97, -6.54, 27.01], [-0.12, -5.15, 27.52], [-0.0, -2.68, 7.3], [-2.33, -1.34, 7.89], [-2.32, -4.03, 9.85], [-0.0, -2.69, 11.68], [-2.33, -1.34, 12.6], [-0.0, -2.69, 14.58], [-2.33, -1.34, 15.51], [-2.33, -4.03, 17.36], [-0.0, -2.69, 19.21], [-2.33, -1.34, 20.14], [-0.0, -2.69, 22.12], [-2.3, -1.35, 23.01], [-2.24, -4.07, 24.83], [0.31, -2.5, 26.93], [-2.05, -1.11, 27.64], [-0.0, -10.74, 7.3], [-2.33, -9.4, 7.89], [-2.32, -12.08, 9.85], [-0.0, -10.74, 11.68], [-2.33, -9.4, 12.6], [-0.0, -10.74, 14.58], [-2.33, -9.4, 15.51], [-4.65, 0.0, 17.36], [-0.0, -10.74, 19.21], [-2.33, -9.4, 20.14], [-0.0, -10.74, 22.12], [-2.36, -9.4, 23.04], [-4.65, -0.1, 24.72], [-0.42, -10.75, 26.61], [-2.72, -9.47, 27.65], [-4.65, -10.74, 7.3], [-6.98, -9.4, 7.89], [-6.97, -12.08, 9.85], [-4.65, -10.74, 11.68], [-6.98, -9.4, 12.6], [-4.65, -10.74, 14.58], [-6.98, -9.4, 15.51], [0.0, 0.0, 17.36], [-4.65, -10.74, 19.21], [-6.98, -9.4, 20.14], [-4.65, -10.74, 22.12], [-6.99, -9.39, 23.05], [2.28, -12.04, 24.91], [-5.2, -10.64, 27.11], [1.46, -9.13, 27.59], [1.05, -10.92, 48.7], [-1.21, -11.37, 48.06], [-4.38, -9.94, 48.05], [-0.05, -0.69, 47.99], [-2.26, -1.12, 47.31], [-1.65, -11.46, 45.8], [-3.94, -11.94, 45.22], [-7.21, -10.6, 45.12], [-2.76, -1.23, 44.95], [-3.44, -9.75, 44.35], [-4.44, -12.06, 42.88], [-9.01, -0.45, 42.22], [-0.68, -11.21, 42.13], [-3.98, -9.88, 42.05], [-6.22, -10.36, 41.39], [-0.26, -0.6, 39.91], [-2.51, -1.08, 39.25], [-3.48, -11.84, 39.16], [-6.78, -10.52, 39.08], [0.28, -10.99, 38.42], [-3.06, -1.24, 36.94], [-3.76, -9.77, 36.27], [-8.6, -0.39, 36.18], [-0.28, -11.15, 36.1], [-2.52, -11.62, 35.44], [-4.28, -9.9, 33.96], [-6.52, -10.37, 33.34], [-2.14, -1.03, 33.13], [-3.07, -11.76, 33.13], [-7.68, -0.14, 32.49], [-7.04, -10.5, 30.98], [0.0, -10.91, 30.31], [-5.17, -1.51, 30.25], [-8.28, -0.29, 30.19], [-1.4, -0.8, 29.53], [0.27, -6.89, 48.7], [-1.98, -7.34, 48.06], [-5.16, -5.91, 48.05], [1.5, -8.75, 47.99], [-0.71, -9.18, 47.31], [-2.42, -7.43, 45.8], [-4.71, -7.91, 45.22], [-7.98, -6.57, 45.12], [-1.21, -9.29, 44.95], [-4.21, -5.72, 44.35], [-5.21, -8.03, 42.88], [-7.46, -8.51, 42.22], [-1.45, -7.18, 42.13], [-4.75, -5.85, 42.05], [-6.99, -6.33, 41.39], [1.29, -8.66, 39.91], [-0.95, -9.14, 39.25], [-4.25, -7.81, 39.16], [-7.55, -6.49, 39.08], [-0.49, -6.96, 38.42], [-1.51, -9.29, 36.94], [-4.53, -5.75, 36.27], [-7.05, -8.45, 36.18], [-1.05, -7.12, 36.1], [-3.29, -7.59, 35.44], [-5.06, -5.86, 33.97], [-7.29, -6.34, 33.33], [-0.45, -9.04, 33.22], [-3.76, -7.69, 33.16], [-6.01, -8.19, 32.51], [-7.74, -6.49, 30.98], [-0.64, -7.05, 30.27], [-3.1, -9.54, 30.44], [-6.35, -8.27, 30.24], [0.74, -8.81, 29.45], [-0.5, -2.86, 48.7], [-2.76, -3.31, 48.06], [-5.93, -1.89, 48.05], [0.72, -4.72, 47.99], [-1.48, -5.15, 47.31], [-3.2, -3.41, 45.8], [-5.49, -3.88, 45.22], [-8.76, -2.54, 45.12], [-1.99, -5.26, 44.95], [-4.99, -1.69, 44.35], [-5.99, -4.0, 42.88], [-8.23, -4.48, 42.22], [-2.23, -3.15, 42.13], [-5.53, -1.83, 42.05], [-7.77, -2.3, 41.39], [0.52, -4.63, 39.91], [-1.73, -5.11, 39.25], [-5.03, -3.78, 39.16], [-8.33, -2.46, 39.08], [-1.27, -2.93, 38.42], [-2.28, -5.26, 36.94], [-5.31, -1.72, 36.27], [-7.83, -4.42, 36.18], [-1.83, -3.09, 36.1], [-4.07, -3.56, 35.44], [-5.88, -1.85, 33.98], [-8.11, -2.33, 33.31], [-1.29, -5.05, 33.17], [-4.61, -3.66, 33.14], [-6.86, -4.16, 32.46], [-8.71, -2.51, 30.96], [-1.54, -3.04, 30.3], [-4.07, -5.56, 30.39], [-7.3, -4.29, 30.15], [-0.28, -4.9, 29.5]], "relaxed_positions_A": [[-2.33, -6.71, 7.3], [-4.65, -5.37, 7.89], [-4.65, -8.06, 9.85], [-2.33, -6.71, 11.68], [-4.65, -5.37, 12.6], [-2.33, -6.71, 14.58], [-4.65, -5.37, 15.51], [-4.65, -8.06, 17.36], [-2.33, -6.71, 19.21], [-4.65, -5.37, 20.14], [-2.33, -6.71, 22.12], [-4.65, -5.39, 23.05], [-4.75, -8.04, 25.04], [-2.23, -6.8, 26.78], [-4.44, -5.33, 27.65], [-4.65, -2.68, 7.3], [-6.98, -1.34, 7.89], [-6.97, -4.03, 9.85], [-4.65, -2.69, 11.68], [-6.98, -1.34, 12.6], [-4.65, -2.69, 14.58], [-6.98, -1.34, 15.51], [-6.98, -4.03, 17.36], [-4.65, -2.69, 19.21], [-6.98, -1.34, 20.14], [-4.65, -2.69, 22.12], [-7.0, -1.34, 23.05], [-6.85, -3.98, 25.0], [-4.27, -2.7, 26.66], [-6.39, -1.22, 27.59], [-6.98, -6.71, 7.3], [-0.0, -5.37, 7.89], [0.0, -8.06, 9.85], [-6.98, -6.71, 11.68], [0.0, -5.37, 12.6], [-6.98, -6.71, 14.58], [0.0, -5.37, 15.51], [0.0, -8.06, 17.36], [-6.98, -6.71, 19.21], [0.0, -5.37, 20.14], [-6.98, -6.71, 22.12], [0.04, -5.36, 23.05], [-0.09, -8.02, 24.81], [-6.98, -6.53, 27.05], [-0.13, -5.12, 27.54], [-0.0, -2.68, 7.3], [-2.33, -1.34, 7.89], [-2.32, -4.03, 9.85], [0.0, -2.69, 11.68], [-2.33, -1.34, 12.6], [0.0, -2.69, 14.58], [-2.33, -1.34, 15.51], [-2.33, -4.03, 17.36], [0.0, -2.69, 19.21], [-2.33, -1.34, 20.14], [0.0, -2.69, 22.12], [-2.3, -1.35, 23.02], [-2.25, -4.08, 24.82], [0.36, -2.47, 26.96], [-2.02, -1.11, 27.65], [-0.0, -10.74, 7.3], [-2.33, -9.4, 7.89], [-2.32, -12.08, 9.85], [0.0, -10.74, 11.68], [-2.33, -9.4, 12.6], [0.0, -10.74, 14.58], [-2.33, -9.4, 15.51], [-4.65, 0.0, 17.36], [0.0, -10.74, 19.21], [-2.33, -9.4, 20.14], [0.0, -10.74, 22.12], [-2.36, -9.4, 23.05], [-4.63, -0.1, 24.72], [-0.44, -10.75, 26.65], [-2.74, -9.45, 27.69], [-4.65, -10.74, 7.3], [-6.98, -9.4, 7.89], [-6.97, -12.08, 9.85], [-4.65, -10.74, 11.68], [-6.98, -9.4, 12.6], [-4.65, -10.74, 14.58], [-6.98, -9.4, 15.51], [0.0, 0.0, 17.36], [-4.65, -10.74, 19.21], [-6.98, -9.4, 20.14], [-4.65, -10.74, 22.12], [-6.99, -9.39, 23.07], [2.29, -12.03, 24.92], [-5.23, -10.63, 27.17], [1.46, -9.13, 27.61], [1.08, -10.91, 48.76], [-1.17, -11.36, 48.11], [-4.34, -9.93, 48.1], [-0.02, -0.68, 48.05], [-2.22, -1.11, 47.36], [-1.61, -11.45, 45.86], [-3.9, -11.93, 45.27], [-7.17, -10.59, 45.18], [-2.73, -1.22, 45.01], [-3.4, -9.74, 44.4], [-4.4, -12.05, 42.94], [-8.97, -0.44, 42.28], [-0.64, -11.2, 42.19], [-3.94, -9.87, 42.11], [-6.18, -10.35, 41.45], [-0.22, -0.59, 39.97], [-2.47, -1.07, 39.3], [-3.44, -11.83, 39.21], [-6.74, -10.51, 39.13], [0.32, -10.98, 38.47], [-3.02, -1.23, 36.99], [-3.72, -9.76, 36.33], [-8.57, -0.38, 36.24], [-0.24, -11.14, 36.16], [-2.48, -11.61, 35.5], [-4.28, -9.9, 34.02], [-6.54, -10.36, 33.37], [-2.14, -1.02, 33.18], [-3.09, -11.77, 33.17], [-7.7, -0.14, 32.53], [-7.08, -10.51, 31.02], [-0.02, -10.9, 30.33], [-5.17, -1.54, 30.32], [-8.31, -0.3, 30.22], [-1.42, -0.8, 29.56], [0.31, -6.88, 48.76], [-1.94, -7.33, 48.11], [-5.12, -5.9, 48.1], [1.54, -8.74, 48.05], [-0.67, -9.17, 47.36], [-2.39, -7.43, 45.86], [-4.67, -7.9, 45.27], [-7.94, -6.56, 45.18], [-1.18, -9.28, 45.01], [-4.17, -5.71, 44.4], [-5.17, -8.02, 42.94], [-7.42, -8.5, 42.28], [-1.41, -7.17, 42.19], [-4.72, -5.84, 42.11], [-6.96, -6.32, 41.45], [1.33, -8.65, 39.97], [-0.92, -9.13, 39.3], [-4.21, -7.8, 39.21], [-7.52, -6.48, 39.13], [-0.45, -6.95, 38.47], [-1.47, -9.28, 36.99], [-4.49, -5.74, 36.33], [-7.02, -8.44, 36.24], [-1.01, -7.11, 36.16], [-3.26, -7.58, 35.5], [-5.06, -5.86, 34.03], [-7.3, -6.34, 33.36], [-0.43, -9.03, 33.28], [-3.77, -7.7, 33.2], [-6.02, -8.19, 32.54], [-7.78, -6.5, 31.01], [-0.66, -7.04, 30.28], [-3.13, -9.56, 30.49], [-6.38, -8.27, 30.26], [0.71, -8.81, 29.46], [-0.47, -2.85, 48.76], [-2.72, -3.3, 48.11], [-5.89, -1.88, 48.1], [0.76, -4.71, 48.05], [-1.45, -5.14, 47.36], [-3.16, -3.4, 45.86], [-5.45, -3.87, 45.27], [-8.72, -2.53, 45.18], [-1.95, -5.25, 45.01], [-4.95, -1.68, 44.4], [-5.95, -3.99, 42.94], [-8.2, -4.47, 42.28], [-2.19, -3.14, 42.19], [-5.49, -1.82, 42.11], [-7.73, -2.29, 41.45], [0.55, -4.62, 39.97], [-1.69, -5.1, 39.3], [-4.99, -3.78, 39.21], [-8.29, -2.45, 39.13], [-1.23, -2.92, 38.47], [-2.25, -5.25, 36.99], [-5.27, -1.71, 36.33], [-7.79, -4.41, 36.24], [-1.79, -3.08, 36.16], [-4.03, -3.56, 35.5], [-5.88, -1.85, 34.04], [-8.12, -2.33, 33.35], [-1.28, -5.04, 33.22], [-4.62, -3.67, 33.18], [-6.88, -4.16, 32.51], [-8.75, -2.51, 31.01], [-1.58, -3.04, 30.32], [-4.09, -5.57, 30.44], [-7.34, -4.29, 30.19], [-0.32, -4.9, 29.53]], "largest_force_eV_per_A": 0.014}, "run_times": ["structure search with the learned potential PET-MAD and D3 (195 atoms): 287 s on 16 vCPUs (AMD EPYC).", "r²SCAN+rVV10 potentials and edges of a bulk crystal in our DFT code, 2 runs (5 atoms): 6 s each on 16 vCPUs (AMD EPYC, Intel Xeon).", "HSE06 band edges of a bulk crystal in our DFT code, 2 runs (5 atoms): 7 to 17 s each on 16 vCPUs (AMD EPYC, Intel Xeon).", "r²SCAN+rVV10 relaxation of a slab in our DFT code, 3 runs (90 to 195 atoms): 60 to 1,301 s each on 16 vCPUs (AMD EPYC, Intel Xeon).", "r²SCAN+rVV10 single point of a slab in our DFT code, 3 runs (90 to 195 atoms): 51 to 212 s each on 16 vCPUs (AMD EPYC, Intel Xeon)."]}